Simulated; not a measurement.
{"formula": "Nb5GaGe2", "space_group": "I4/mcm", "property": "plasma frequency and Fermi velocity", "method": {"name": "r²SCAN", "program": "The DFT code and BoltzTraP2 26.3.1", "known_error": "In our tests on 28 metals, its plasma frequencies missed the measured ones by 13% in the median and were mostly too high, most of all in the magnets Fe and FeSn, at 1.7 and 2.6 times the measured."}, "notes": ["BoltzTraP2 interpolated the bands from 560 irreducible k-points. The sums over the Fermi surface are at 300 K, without spin–orbit coupling. The plasma frequency is Drude's, unscreened. All electrons are taken to have one mean free path λ, which isn't calculated. Correlations that make electrons heavier are left out."], "structure": {"cell": {"a": 10.221, "c": 5.111}, "sites": [["Nb", "4b", 0, 0.5, 0.25], ["Nb", "16k", 0.0764, 0.2223, 0], ["Ga", "4a", 0, 0, 0.25], ["Ge", "8h", 0.1649, 0.6649, 0]], "relaxed_in": "r²SCAN", "starting_structure": "a guess, made by putting other elements into another crystal's structure, and relaxing or resizing it with learned potentials"}, "values": {"plasma_frequency_eV": 2.79, "rms_fermi_velocity_1e5_m_per_s": 2.85, "resistivity_times_mean_free_path_1e-16_ohm_m2": 19.6, "lowest_plasma_frequency_eV": 2.55, "highest_plasma_frequency_eV": 3.23, "resistivity_times_mean_free_path_along_best_axis_1e-16_ohm_m2": 15.2, "resistivity_times_mean_free_path_along_worst_axis_1e-16_ohm_m2": 23.0}, "ground_state": {"method": "r²SCAN", "program": "dft", "energy_above_hull_meV_per_atom": 0, "magnetic_order": "none"}, "notes_on_the_results": {"notes": ["The plasma frequency is 2.55 eV in the ab plane and 3.23 along c, with a root mean square of 2.79. On their own k-mesh, these sums have 0.61 states per eV and atom at the Fermi level.", "The resistivity times λ is 23.0 × 10⁻¹⁶ Ω m² in the ab plane and 15.2 along c, with a harmonic mean of 19.6."]}, "run_times": {"this_property": ["r²SCAN single point with band energies, 7 runs (16 atoms, 160 k-points): from 9 s (bands at 42 k-points) to 38 s (bands at 320 k-points) on 16 vCPUs (AMD EPYC), summing to 3.1 min.", "BoltzTraP2, band interpolation and Boltzmann transport, 4 runs (16 atoms, 8 bands): from 4 s (110 irreducible k-points) to 7 s (560 irreducible k-points) on 4 vCPUs (AMD EPYC), summing to 22 s.", "Together these used 51 vCPU-minutes."]}}